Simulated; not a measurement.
{"material": "I4/mcm Ni₂B(110) on Immm Sr₂PdO₃(001)", "family": "metals on semiconductors and insulators", "design": {"substrate": "Sr2PdO3", "film": "Ni2B", "fit": 1}, "method": "One abrupt interface between two stoichiometric slabs in vacuum, at 0 K, with the film strained to the substrate. Indices are on the axes of each space group's standard setting. Each crystal was relaxed beforehand in r²SCAN+rVV10 in VASP. The learned potential PET-MAD ranked its faces and endings, and with D3 chose the arrangement, and but for magnetic metals and some other magnets set the film's thinning and inner displacements and each slab's far face, which DFT holds as they are. r²SCAN+rVV10 in our DFT code (PAW, 480 eV, dipole correction) relaxed up to 6 Å on each side of the interface, and the same atoms of each slab alone, for up to three pairs of endings. The values are those of the pair with the highest work of separation less the cost of its two cuts, which is the potential's less what the bare slabs gain in DFT. Band edges are those of the unstrained bulk crystals in HSE06, plus any spin–orbit shift from r²SCAN in VASP, lined up by the atoms' potentials in each slab's middle, and followed to the interface along any field there.", "check_against_measurements": {"summary": "The barriers were compared with published measurements on 249 pairs, whatever face was measured and with a pair's two barriers related by its measured gap, and were 0.45 eV off for electrons and 0.53 for holes (root mean square), with the largest misses on wide gaps. Their differences between two substrates under one metal beat predicting none, though for electrons only narrowly without the gaps of over 5 eV, but those between two metals on one substrate didn't: they were 0.44 eV off against 0.38, though 70% of those measured at 0.2 eV or more had the right sign. The works were compared with those of 62 pairs, mostly from liquid drops on ceramics or glass and then raised by 28% (the median by which the solid metals' calculated surface energies exceed their liquids' measured surface tensions), and were 0.76 J/m² too high on average, most of all on nitrides, SiC and diamond, and their differences were worse than predicting none (1.04 against 0.54 J/m²). The dipole is unchecked. Where two metals' barriers were calculated to differ by 0.65 eV or more, the measured difference was typically a third of that, so a ranking of metals is the calculation's, and may not hold in real contacts. The 25 electron barriers that were calculated at 0.6 eV or less, with 1.5 eV or more for holes, were 0.5 eV too low on average. About a fifth of the library was added after this comparison: most of its magnets, ordered alloys and semimetals, every crystal of over 24 atoms, and those with Pr, Nd or a noble gas. Eleven electron barriers with those metals, seven of them Cr's, were then 0.77 eV off, or 0.43 without Cr on BN, which was 2.2 eV too low. Three more were stopped unfinished.", "properties": {"electron barrier": {"bar": "missed, with an error in a change of substrate of 0.63 eV, against a bar of 0.40 and 1.31 for predicting no change", "least_change_taken_as_resolved": "0.65 eV"}, "hole barrier": {"bar": "missed, with an error in a change of substrate of 0.80 eV, against a bar of 0.40 and 1.71 for predicting no change", "least_change_taken_as_resolved": "0.8 eV"}}, "failed": {"a barrier's change between two metals on one substrate": "an error of 0.44 eV, against a bar of 0.40 and 0.38 for predicting no change", "work of separation": "an error in a change of 1.04 J/m², against a bar of 0.45 and 0.54 for predicting no change"}}, "known_limit": "Against measurements of liquid metals on crystals with a gap, this method's works of separation did worse than predicting no change. They are those of ideal, clean faces, and can be many times the measured ones, above all on diamond, SiC and nitrides. Our DFT code often warns that a k-mesh, which is shifted off Γ, lacks the crystal's symmetry. For 107 bulk crystals with that warning, the HSE06 gaps were within 0.1 eV of VASP's. Its effect on the slabs is untested.", "warnings": ["Nothing tests how far the two crystals would react in time, or whether this interface could be grown. Other faces, endings or oxygen contents can give very different values."], "caution": "Some of these results are doubtful; see the notes after them.", "substrate": {"formula": "Sr2PdO3", "space_group": "Immm", "lattice_lengths_A": [3.518, 3.992, 12.779], "face": "(001)", "cells_in_the_ending": 1, "outer_planes_before_relaxing": "SrO, PdO at 2.0 Å", "on_the_relaxed_bare_face": "each element's outermost atom lies at a depth of 0.0 Å for O, 0.2 Å for Sr and 2.0 Å for Pd", "hse06_gap_eV": 2.03, "r2scan_rvv10_gap_without_spin_orbit_coupling_eV": 0.57, "spin_orbit_coupling_included": true, "bare_ionisation_energy_eV": 3.9, "bare_electron_affinity_eV": 1.87}, "film": {"formula": "Ni2B", "space_group": "I4/mcm", "lattice_lengths_A": [4.922, 4.922, 4.195], "face": "(110)", "cells_in_the_ending": 1, "outer_planes_before_relaxing": "Ni, B₂ at 0.6 Å, Ni at 1.1 Å, Ni₂ at 2.3 Å", "on_the_relaxed_bare_face": "each element's outermost atom lies at a depth of 0.0 Å for Ni and 0.5 Å for B", "note": "The lattice lengths are the unstrained crystal's, and the bare levels the strained film's.", "bare_work_function_eV": 4.78}, "fit": "2 cells of Ni₂B(110) on 2 of Sr₂PdO₃(001), with [1-1-1] along [010], in 28.1 Å² and 96 atoms; the film is strained by −0.1% and −3.7% in the plane and +1.8% along its normal", "values": {"electron_barrier_eV": 0.51, "hole_barrier_eV": 1.52, "work_of_separation_J_per_m2": 2.1, "shortest_distance_across_A": 1.93, "interface_dipole_eV": 2.4}, "standard_errors": {"electron_barrier_eV": 0.2, "hole_barrier_eV": 0.2, "interface_dipole_eV": 0.2}, "definitions": {"electron_barrier_eV": "The substrate's conduction edge less the Fermi level.", "hole_barrier_eV": "The Fermi level less the substrate's valence edge.", "work_of_separation_J_per_m2": "The energy to part the interface into two relaxed slabs, with the film still strained.", "shortest_distance_across_A": "The shortest distance between an atom of the substrate and one of the film.", "interface_dipole_eV": "How far joining raises the film's levels against the substrate's, from where a common vacuum level puts them.", "standard_errors": "Rough allowances for tied endings, a field in a slab, charge in r²SCAN's bands or a semimetal's gap on the k-mesh. They aren't statistical, and leave out the method's own error."}, "search": ["the learned potential PET-MAD, with D3's dispersion, relaxed 32 placings of 2 pairs of endings, and has a work of separation of 2.20 J/m² for this one", "Sr₂PdO₃ ends, before relaxing and in one cell of its face, in SrO, PdO at 2.0 Å", "Ni₂B ends, before relaxing and in one cell of its face, in Ni, B₂ at 0.6 Å, Ni at 1.1 Å, Ni₂ at 2.3 Å"], "other_endings": ["in the same DFT with Ni₂B ending in Ni₂, Ni at 1.2 Å, B₂ at 1.7 Å, Ni at 2.3 Å, which ranks 0.54 J/m² behind: electron barrier 0.42 eV, hole barrier 1.61 eV, dipole +2.51 eV and work of separation 1.57 J/m², with a bare work function of 4.80 eV for Ni₂B and Ni–O nearest across (its joined cell's furthest atom, of Sr, moved 0.30 Å; less sure, for charge in r²SCAN's own bands)"], "bonding": "shortest distance across 1.93 Å (Ni–O, the film's atom first); contacts within 1.17 times their covalent radii and 0.7 Å of both atoms' shortest: Ni–O 7.1 per nm² at 1.93–1.94 Å, B–Sr 14.2 per nm² at 3.00–3.26 Å, Ni–Sr 7.1 per nm² at 3.37–3.39 Å", "structure": {"cell_A": [[0.0, 3.992, 0.0], [-7.037, 0.0, 0.0], [0.0, 0.0, 51.2]], "symbols": "O Sr Pd O Sr O O Sr Pd O Sr O O Sr Pd O Sr O O Sr Pd O Sr O O Sr Pd O Sr O O Sr Pd O Sr O O Sr Pd O Sr O O Sr Pd O Sr O Ni Ni Ni B B Ni Ni Ni Ni B B Ni Ni Ni Ni B B Ni Ni Ni Ni B B Ni Ni Ni Ni B B Ni Ni Ni Ni B B Ni Ni Ni Ni B B Ni Ni Ni Ni B B Ni", "substrate_atoms": 48, "positions_from_the_learned_potential_A": [[-1.76, 2.0, 6.58], [-0.0, 3.99, 6.72], [-1.76, 1.99, 8.62], [-1.77, 3.99, 8.53], [-3.52, 3.99, 10.48], [-1.76, 1.99, 10.67], [-3.52, 3.99, 12.94], [-1.76, 2.0, 13.11], [-3.52, 3.99, 14.99], [-3.52, 2.0, 14.99], [-1.76, 2.0, 16.87], [-3.52, 3.99, 17.04], [-1.76, 2.0, 19.33], [-0.0, 0.0, 19.5], [-1.76, 2.0, 21.38], [-1.76, 3.99, 21.38], [-3.52, 3.99, 23.26], [-1.76, 2.0, 23.43], [-3.53, 0.0, 25.71], [-1.75, 2.0, 25.9], [-3.54, 3.99, 27.74], [-3.45, 1.99, 27.84], [-1.73, 2.03, 29.69], [-7.02, 0.0, 29.82], [-5.28, 2.0, 6.58], [-3.52, 3.99, 6.72], [-5.28, 1.99, 8.62], [-5.28, 3.99, 8.53], [-0.0, 3.99, 10.48], [-5.28, 1.99, 10.67], [-7.04, 3.99, 12.94], [-5.28, 2.0, 13.11], [-7.04, 3.99, 14.99], [-7.04, 2.0, 14.99], [-5.28, 2.0, 16.87], [-7.04, 3.99, 17.04], [-5.28, 2.0, 19.33], [-3.52, 0.0, 19.5], [-5.28, 2.0, 21.38], [-5.28, 3.99, 21.38], [-7.04, 3.99, 23.26], [-5.28, 2.0, 23.43], [-0.0, 0.0, 25.71], [-5.27, 2.0, 25.89], [-7.03, 0.0, 27.74], [-6.99, 2.0, 27.85], [-5.25, 1.97, 29.68], [-3.51, 3.98, 29.82], [-4.64, 0.0, 44.62], [-5.82, 2.0, 44.62], [-6.99, 3.99, 43.69], [-6.99, 2.0, 42.99], [-5.23, 3.0, 42.99], [-5.23, 1.0, 42.37], [-6.4, 3.0, 41.23], [-0.54, 0.99, 41.23], [-5.23, 1.0, 40.06], [-5.23, 2.99, 39.46], [-6.99, 2.0, 39.47], [-6.99, 0.0, 38.86], [-4.64, 0.0, 37.69], [-5.82, 1.99, 37.69], [-6.99, 0.0, 36.53], [-7.0, 1.99, 35.93], [-5.23, 2.99, 35.93], [-5.23, 0.99, 35.31], [-6.42, 3.03, 34.19], [-0.54, 0.99, 34.15], [-5.22, 1.13, 32.92], [-5.29, 3.13, 32.49], [-6.96, 2.04, 32.44], [-7.02, 0.04, 31.74], [-1.12, 2.0, 44.62], [-2.3, 3.99, 44.62], [-3.47, 2.0, 43.69], [-3.47, 0.0, 42.99], [-1.71, 1.0, 42.99], [-1.71, 3.0, 42.37], [-2.88, 1.01, 41.23], [-4.06, 2.99, 41.23], [-1.71, 2.99, 40.06], [-1.71, 1.0, 39.46], [-3.47, 0.0, 39.47], [-3.47, 2.0, 38.86], [-1.12, 2.0, 37.69], [-2.31, 3.99, 37.69], [-3.47, 2.0, 36.53], [-3.48, 3.98, 35.93], [-1.71, 1.0, 35.93], [-1.72, 3.0, 35.32], [-2.88, 0.99, 34.19], [-4.08, 3.01, 34.14], [-1.71, 2.87, 32.92], [-1.77, 0.88, 32.49], [-3.44, 1.96, 32.43], [-3.5, 3.95, 31.74]], "relaxed_positions_A": [[-1.76, 2.0, 6.58], [-0.0, 3.99, 6.72], [-1.76, 1.99, 8.62], [-1.77, 3.99, 8.53], [-3.52, 3.99, 10.48], [-1.76, 1.99, 10.67], [-3.52, 3.99, 12.94], [-1.76, 2.0, 13.11], [-3.52, 3.99, 14.99], [-3.52, 2.0, 14.99], [-1.76, 2.0, 16.87], [-3.52, 3.99, 17.04], [-1.76, 2.0, 19.33], [0.0, 0.0, 19.5], [-1.76, 2.0, 21.38], [-1.76, 3.99, 21.38], [-3.52, 3.99, 23.26], [-1.76, 2.0, 23.43], [-3.54, -0.0, 25.71], [-1.74, 2.0, 25.89], [-3.55, 3.99, 27.75], [-3.42, 1.99, 27.81], [-1.72, 2.01, 29.69], [-7.03, 0.01, 29.81], [-5.28, 2.0, 6.58], [-3.52, 3.99, 6.72], [-5.28, 1.99, 8.62], [-5.28, 3.99, 8.53], [-0.0, 3.99, 10.48], [-5.28, 1.99, 10.67], [-7.04, 3.99, 12.94], [-5.28, 2.0, 13.11], [-7.04, 3.99, 14.99], [-7.04, 2.0, 14.99], [-5.28, 2.0, 16.87], [-7.04, 3.99, 17.04], [-5.28, 2.0, 19.33], [-3.52, 0.0, 19.5], [-5.28, 2.0, 21.38], [-5.28, 3.99, 21.38], [-7.04, 3.99, 23.26], [-5.28, 2.0, 23.43], [-0.02, 0.0, 25.71], [-5.26, 2.0, 25.89], [-7.06, 0.01, 27.75], [-6.94, 2.0, 27.81], [-5.25, 1.98, 29.69], [-3.51, 3.99, 29.81], [-4.64, 0.0, 44.64], [-5.83, 2.0, 44.64], [-6.99, 3.99, 43.71], [-6.99, 2.0, 43.01], [-5.23, 3.0, 43.01], [-5.23, 1.0, 42.39], [-6.4, 3.0, 41.25], [-0.55, 0.99, 41.25], [-5.24, 1.0, 40.08], [-5.23, 2.99, 39.48], [-6.99, 2.0, 39.49], [-6.99, 0.0, 38.88], [-4.64, 0.01, 37.71], [-5.83, 1.99, 37.71], [-6.99, 0.0, 36.54], [-7.0, 1.99, 35.94], [-5.23, 3.0, 35.94], [-5.23, 1.01, 35.34], [-6.42, 3.02, 34.2], [-0.54, 0.99, 34.15], [-5.22, 1.11, 32.95], [-5.28, 3.1, 32.48], [-6.96, 2.04, 32.46], [-7.02, 0.05, 31.74], [-1.12, 2.0, 44.64], [-2.31, 3.99, 44.64], [-3.47, 2.0, 43.71], [-3.48, 0.0, 43.01], [-1.72, 1.0, 43.01], [-1.72, 3.0, 42.39], [-2.88, 1.01, 41.25], [-4.06, 2.99, 41.25], [-1.72, 3.0, 40.08], [-1.72, 1.0, 39.48], [-3.48, 0.0, 39.49], [-3.48, 2.0, 38.88], [-1.12, 2.0, 37.71], [-2.31, 3.99, 37.71], [-3.48, 2.0, 36.54], [-3.48, 3.99, 35.95], [-1.71, 1.0, 35.95], [-1.72, 2.99, 35.34], [-2.88, 0.98, 34.2], [-4.08, 3.02, 34.15], [-1.71, 2.9, 32.96], [-1.76, 0.9, 32.48], [-3.44, 1.96, 32.45], [-3.51, 3.94, 31.73]], "largest_force_eV_per_A": 0.032}, "notes_on_the_results": {"warnings": ["The Fermi level has reached r²SCAN's own conduction band, whose carriers hold it back, so the barriers are less sure. The edges are read just behind the relaxed atoms.", "The joined cell has rearranged, moving an atom of B in Ni₂B by 2.0 Å, and another search could end elsewhere.", "Alone, the slab of Ni₂B has rearranged, moving an atom of Ni by 2.0 Å, much as in the joined cell. Its bare levels are that slab's, and the work is measured against it."]}, "run_times": ["structure search with the learned potential PET-MAD and D3 (96 atoms): 241 s on 16 vCPUs (AMD EPYC).", "r²SCAN+rVV10 potentials and edges of a bulk crystal in our DFT code (6 atoms): 5 s on 16 vCPUs (AMD EPYC).", "HSE06 band edges of a bulk crystal in our DFT code (6 atoms): 12 s on 16 vCPUs (AMD EPYC).", "r²SCAN+rVV10 relaxation of a slab in our DFT code, 5 runs (48 to 96 atoms): 31 to 265 s each on 16 vCPUs (AMD EPYC, Intel Xeon).", "r²SCAN+rVV10 single point of a slab in our DFT code, 5 runs (48 to 96 atoms): 52 to 445 s each on 16 vCPUs (AMD EPYC, Intel Xeon)."]}